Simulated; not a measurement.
{"series": "Pairs of B on a site of Si with a defect on a site of C in 4H-SiC, at the charge 0", "what_changes": "the partner", "about": "These values are gathered from the members' own records, and the series may have further members that aren't given here. A pair of members is compared in the methods that have both. The methods disagree on it if two put it in opposite orders, each by more than any stated margin, and it's otherwise too close to tell if one is within that margin. Signs are counted likewise. A percentage is null where the mean size is within the margin. Agreement between methods doesn't show that they're right.", "quantities": [{"quantity": "the relaxation volume, in Å³", "methods_and_checks": ["Plane-wave PAW DFT, from supercells' stresses, with each method on its own lattice. Against measurements, and as a share of their mean size, HSE06 missed the volumes of 12 dopants in Si, Ge, GaAs and diamond by 20% on average, the pressure shifts of 16 levels in Si, Ge, GaAs and InP by 19%, and the traceless dipoles of 6 defects in Si and diamond by 26%, with every clear sign right. Most of those levels' shifts are largely the band's own. No other host was checked, and so no oxide or nitride."], "members": [{"member": "B on a site of C", "HSE06": 0.0, "DD-r²SCAN": 0.2, "r²SCAN": 0.0}, {"member": "Cl on a site of C", "HSE06": 5.2, "DD-r²SCAN": 5.4, "r²SCAN": 5.4}, {"member": "F on a site of C", "HSE06": -1.4, "DD-r²SCAN": -1.2, "r²SCAN": -1.1}, {"member": "N on a site of C", "HSE06": -7.1, "DD-r²SCAN": -7.0, "r²SCAN": -7.0}, {"member": "O on a site of C", "HSE06": -5.6, "DD-r²SCAN": -5.6, "r²SCAN": -5.5}, {"member": "S on a site of C", "HSE06": 3.0, "DD-r²SCAN": 3.3, "r²SCAN": 3.3}, {"member": "a vacancy of C", "HSE06": -6.6, "DD-r²SCAN": -6.3, "r²SCAN": -6.3}], "agreement": {"margin": 0.7, "all methods": {"on_each_member's_sign": {"agree": 6, "disagree": 0, "too_close_to_tell": 1}, "on_each_pair's_order": {"agree": 19, "disagree": 0, "too_close_to_tell": 2}}, "DD-r²SCAN against HSE06": {"on_each_member's_sign": {"agree": 6, "disagree": 0, "too_close_to_tell": 1}, "on_each_pair's_order": {"agree": 19, "disagree": 0, "too_close_to_tell": 2}, "mean_difference": 0.186, "mean_absolute_difference_as_percent_of_the_mean_size": 4.5, "mean_absolute_difference_in_changes_between_members_as_percent_of_their_mean_size": 2.1}, "r²SCAN against HSE06": {"on_each_member's_sign": {"agree": 6, "disagree": 0, "too_close_to_tell": 1}, "on_each_pair's_order": {"agree": 20, "disagree": 0, "too_close_to_tell": 1}, "mean_difference": 0.186, "mean_absolute_difference_as_percent_of_the_mean_size": 4.5, "mean_absolute_difference_in_changes_between_members_as_percent_of_their_mean_size": 2.4}}}]}